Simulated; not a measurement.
{"formula": "Ag3US4", "space_group": "P2/c", "property": "orbital make-up of the electronic states", "method": {"name": "r²SCAN, with Löwdin's projections of the states", "program": "our DFT code", "known_error": "In our tests on 61 crystals, our DFT code and VASP agreed within 0.05 eV on a centre and 1 point on a share nine times in ten, but another choice of orbitals often changes a share by 10 to 60% of itself, and typically moves a centre by 0.1 eV, or by 0.3 for an early metal's d and 0.7 for a metal's p."}, "notes": ["Our DFT code projects the states on free atoms' orbitals, made orthogonal by Löwdin's method, and our own script averages over energy, so counts and shares are approximate.", "A shell's centre is the mean energy of the middle 80% of its filled states, over all its element's atoms, and its marks are the means around their 10% and 90% points. Its count includes its share of the bonds, so a formally empty shell has one too.", "Energies are from the valence-band top, and states are counted down to −12 eV, or −17 for U 6d and S 3p. A shell may have gaps between its marks, so its centre is a mean and needn't be a level. Weight in a distant band can pull a mark far out, and the centre too.", "In reality the 5f states of U are much changed by spin–orbit coupling and by correlation, which are left out, so their figures are only a rough guide.", "The shares of the highest filled and the lowest empty state are means over any states that are degenerate with them. Those within 0.3 eV can differ, since a flatter band nearby can outweigh that state.", "The rest of the states lies in shells that aren't named, such as most elements' outer s, or in no orbital, as between the atoms. Most metals' empty p shells aren't projected on, so their neighbours' counts and shares take in part of that weight.", "The d shell of U is wide enough to take in part of the neighbours' states, so its weight in the filled states can be too high.", "The remaining notes are on the crystal's structure and ground state.", "A partly filled 5f shell has several states in r²SCAN, and a calculation can end in one that is up to 0.1 eV per atom above the lowest, with another gap and another ranking of the magnetic orders.", "The ground state's moments on uranium are the spins alone, without the orbital moments that spin–orbit coupling brings. The real moments on uranium, and their order, may be quite different, or they may vanish.", "r²SCAN puts the filled 5f levels of uranium too high and the empty ones too low, so the real gap may be much wider than r²SCAN's.", "r²SCAN can choose the wrong magnetic order, or give one to a crystal that really has none."], "caution": "The crystal's structure or ground state is in some doubt; see the notes after the results.", "structure": {"cell": {"a": 6.588, "b": 7.761, "c": 6.796, "beta": 110.19}, "sites": [["Ag", "2e", 0, 0.1348, 0.25], ["Ag", "2e", 0, 0.6375, 0.25], ["Ag", "2f", 0.5, 0.3769, 0.25], ["U", "2f", 0.5, 0.8494, 0.25], ["S", "4g", 0.2425, 0.3753, 0.5118], ["S", "4g", 0.2697, 0.1093, 0.0003]], "relaxed_in": "r²SCAN", "starting_structure": "a guess, made by putting other elements into another crystal's structure, and relaxing or resizing it with learned potentials"}, "values": {"filled_shells": {"Ag 4d": {"electrons_per_atom": 9.8, "centre_eV": -3.76, "lower_mark_eV": -4.9, "upper_mark_eV": -2.1}, "U 6d": {"electrons_per_atom": 2.6, "centre_eV": null, "lower_mark_eV": null, "upper_mark_eV": -2.0}, "U 5f": {"electrons_per_atom": 2.9, "centre_eV": -1.55, "lower_mark_eV": -3.4, "upper_mark_eV": -0.8}, "S 3p": {"electrons_per_atom": 4.6, "centre_eV": -3.49, "lower_mark_eV": -5.4, "upper_mark_eV": -1.1}}, "shares_within_0.3_eV_of_the_valence_band_top_percent": {"S 3p": 54, "Ag 4d": 26, "U 5f": 15, "U 6d": 2, "the rest": 3}, "shares_within_0.3_eV_of_the_conduction_band_bottom_percent": {"U 5f": 76, "S 3p": 13, "U 6d": 3, "Ag 4d": 3, "the rest": 5}, "shares_of_the_highest_filled_state_percent": {"S 3p": 55, "Ag 4d": 26, "U 5f": 14, "U 6d": 3, "the rest": 2}, "shares_of_the_lowest_empty_state_percent": {"U 5f": 83, "S 3p": 8, "U 6d": 2, "Ag 4d": 1, "the rest": 6}}, "ground_state": {"method": "r²SCAN", "program": "our DFT code", "energy_above_hull_meV_per_atom": 0, "magnetic_order": "antiferromagnetic"}, "notes_on_the_results": {"notes": ["Part of U 6d lies far down, among the s bands, which pull its lower mark down to −13.3 eV, and can pull its centre too, which comes out at −5.74 eV, so neither is given as a value.", "The remaining notes are on the crystal's structure and ground state.", "The ground state's band edges weren't searched for again with spin–orbit coupling, so its gap with that may be too wide."]}, "run_times": {"this_property": ["Our DFT code, r²SCAN single point with density of states (32 atoms, 60 k-points, 315-point k-mesh for the density of states, spin-polarised): 6.1 min on 16 vCPUs (Intel Xeon)."]}}